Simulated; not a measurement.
{"formula": "Ca5Au", "space_group": "Pnma", "property": "plasma frequency and Fermi velocity", "method": {"name": "r²SCAN", "program": "The DFT code and BoltzTraP2 26.3.1", "known_error": "In our tests on 28 metals, its plasma frequencies missed the measured ones by 13% in the median and were mostly too high, most of all in the magnets Fe and FeSn, at 1.7 and 2.6 times the measured."}, "notes": ["BoltzTraP2 interpolated the bands from 5526 irreducible k-points. The sums over the Fermi surface are at 300 K, without spin–orbit coupling. The plasma frequency is Drude's, unscreened. All electrons are taken to have one mean free path λ, which isn't calculated. Correlations that make electrons heavier are left out."], "values": {"plasma_frequency_eV": 2.29, "rms_fermi_velocity_1e5_m_per_s": 2.74, "resistivity_times_mean_free_path_1e-16_ohm_m2": 27.9, "lowest_plasma_frequency_eV": 2.18, "highest_plasma_frequency_eV": 2.37, "resistivity_times_mean_free_path_along_best_axis_1e-16_ohm_m2": 25.3, "resistivity_times_mean_free_path_along_worst_axis_1e-16_ohm_m2": 31.2}, "structure": {"cell": {"a": 7.729, "b": 16.552, "c": 6.878}, "sites": [["Ca", "4c", 0.1, 0.25, 0.1512], ["Ca", "8d", 0.0392, 0.6411, 0.3292], ["Ca", "8d", 0.1849, 0.5599, 0.8457], ["Au", "4c", 0.2596, 0.25, 0.5464]], "relaxed_in": "r²SCAN", "starting_structure": "a guess, made by putting other elements into another crystal's structure, and relaxing or resizing it with learned potentials"}, "ground_state": {"method": "r²SCAN", "program": "dft", "energy_above_hull_meV_per_atom": 2, "magnetic_order": "none"}, "notes_on_the_results": {"notes": ["The plasma frequency is 2.37 eV along b, 2.32 along a and 2.18 along c, with a root mean square of 2.29. On their own k-mesh, these sums have 0.98 states per eV and atom at the Fermi level.", "The resistivity times λ is 25.3 × 10⁻¹⁶ Ω m² along b, 27.9 along a and 31.2 along c, with a harmonic mean of 27.9."]}, "run_times": {"this_property": ["r²SCAN single point with band energies, 20 runs (24 atoms, 60 k-points): from 19 s (bands at 24 k-points) to 7.4 min (bands at 676 k-points) on 16 vCPUs, summing to 53 min.", "BoltzTraP2, band interpolation and Boltzmann transport, 6 runs (24 atoms): from 2 s (16 bands, 24 irreducible k-points) to 25 s (16 bands, 2,028 irreducible k-points) on 4 vCPUs (Intel Xeon), summing to 42 s.", "BoltzTraP2, band interpolation and Boltzmann transport (24 atoms, 16 bands, 5,526 irreducible k-points): 1.9 min on 32 vCPUs (AMD EPYC).", "Together these used 15 vCPU-hours."]}}